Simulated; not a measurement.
{"material": "Cmcm BaPdS₂(110) on Pmn2₁ AgCd₂GaS₄(110)", "family": "junctions of semiconductors and insulators", "design": {"substrate": "AgCd2GaS4", "film": "BaPdS2", "fit": 1}, "method": "One abrupt interface between two stoichiometric slabs in vacuum, at 0 K, with the film strained to the substrate. Each crystal was relaxed beforehand in r²SCAN+rVV10 in VASP. The learned potential PET-MAD ranked its faces and endings, and with D3 chose the arrangement, and but for a ferromagnet set the film's thinning and inner displacements and each slab's far face, which DFT holds as they are. r²SCAN+rVV10 in our DFT code (PAW, 480 eV, dipole correction) relaxed up to 6 Å on each side of the interface, and the same atoms of each slab alone, for up to three pairs of endings. The values are those of the pair with the highest work of separation less what its two cuts cost in the potential. Band edges are those of the unstrained bulk crystals in HSE06, plus any spin–orbit shift from r²SCAN in VASP, lined up by the atoms' potentials in each slab's middle, and followed to the interface along any field there.", "check_against_measurements": {"summary": "The valence offsets were compared with published measurements on 103 pairs, whatever face was measured, and the conduction offsets on 40, many of them derived from measured gaps. They were 0.91 and 0.93 eV off (root mean square). Half of the valence offsets were within 0.38 eV, but 19 missed by over 1 eV, and the worst by 3.9 eV. Sorted afterwards, those with a face that is said to be made neutral by a partly filled plane, or with a warning of a field, did no better than predicting no change, and those with a gap of over 6 eV were about 1.2 eV off. The work and the dipole are unchecked. About a fifth of the library was added after this comparison: most of its magnets, ordered alloys and semimetals, every crystal of over 24 atoms, and those with Pr, Nd or a noble gas.", "properties": {"valence offset": {"bar": "missed, with a mean error in a change of 0.92 eV, against a bar of 0.35 and 1.76 for predicting no change", "least_change_taken_as_resolved": "0.95 eV"}, "conduction offset": {"bar": "missed, with a mean error in a change of 0.70 eV, against a bar of 0.35 and 1.42 for predicting no change", "least_change_taken_as_resolved": "0.95 eV"}}}, "warnings": ["Nothing tests whether the two crystals would react, or whether this interface could be grown. Other faces, endings or oxygen contents can give very different values."], "substrate": {"formula": "AgCd2GaS4", "space_group": "Pmn2_1", "lattice_lengths_A": [8.135, 6.902, 6.609], "face": "(110)", "cells_in_the_ending": 1, "outer_planes_before_relaxing": "AgS, CdS at 0.5 Å, CdS at 1.3 Å, GaS at 1.8 Å", "hse06_gap_eV": 2.23, "spin_orbit_coupling_included": true, "bare_ionisation_energy_eV": 6.52, "bare_electron_affinity_eV": 4.29}, "film": {"formula": "BaPdS2", "space_group": "Cmcm", "lattice_lengths_A": [6.777, 10.667, 5.605], "face": "(110)", "cells_in_the_ending": 1, "outer_planes_before_relaxing": "BaS, S at 1.2 Å, Pd₂ at 2.0 Å, S at 2.8 Å", "hse06_gap_eV": 1.2, "spin_orbit_coupling_included": true, "bare_ionisation_energy_eV": 4.03, "bare_electron_affinity_eV": 2.82}, "fit": "2 cells of BaPdS₂(110) on 1 of AgCd₂GaS₄(110), with [1-10] along [001], in 70.5 Å² and 144 atoms; the film is strained by +4.6% and −4.8% in the plane and +0.3% along its normal", "values": {"valence_offset_eV": 1.14, "conduction_offset_eV": 0.12, "work_of_separation_J_per_m2": 0.47, "shortest_distance_across_A": 2.55, "interface_dipole_eV": -1.35, "alignment": "between types I and II, as the two conduction edges are nearly level"}, "standard_errors": {}, "definitions": {"valence_offset_eV": "The film's valence edge less the substrate's.", "conduction_offset_eV": "The film's conduction edge less the substrate's.", "work_of_separation_J_per_m2": "The energy to part the interface into two relaxed slabs, with the film still strained.", "shortest_distance_across_A": "The shortest distance between an atom of the substrate and one of the film.", "interface_dipole_eV": "How far joining raises the film's levels against the substrate's, from where a common vacuum level puts them."}, "search": ["the learned potential PET-MAD, with D3's dispersion, relaxed 32 placings, and has a work of separation of 0.49 J/m² for this one", "AgCd₂GaS₄ ends, before relaxing and in one cell of its face, in AgS, CdS at 0.5 Å, CdS at 1.3 Å, GaS at 1.8 Å", "BaPdS₂ ends, before relaxing and in one cell of its face, in BaS, S at 1.2 Å, Pd₂ at 2.0 Å, S at 2.8 Å"], "other_endings": [], "bonding": "shortest distance across 2.55 Å (S–Ag, the film's atom first); contacts within 1.17 times their covalent radii and 0.7 Å of both atoms' shortest: S–Ag 1.4 per nm² at 2.55 Å, S–Cd 1.4 per nm² at 2.66 Å, Ba–S 4.3 per nm² at 3.13–3.55 Å", "structure": {"cell_A": [[6.609, 0.0, 0.0], [0.0, 10.669, 0.0], [0.0, 0.0, 61.44]], "symbols": "Ag S Cd S Cd S Ga S S Ga S Cd S Cd S Ag Ag S Cd S Cd S Ga S S Ga S Cd S Cd S Ag Ag S Cd S Cd S Ga S S Ga S Cd S Cd S Ag Ag S Cd S Cd S Ga S S Ga S Cd S Cd S Ag Ag S Cd S Cd S Ga S S Ga S Cd S Cd S Ag Ba S S Pd Pd S S Ba Ba S S Pd Pd S S Ba Ba S S Pd Pd S S Ba Ba S S Pd Pd S S Ba Ba S S Pd Pd S S Ba Ba S S Pd Pd S S Ba Ba S S Pd Pd S S Ba Ba S S Pd Pd S S Ba", "substrate_atoms": 80, "positions_from_the_learned_potential_A": [[0.32, 2.09, 7.13], [2.61, 1.43, 6.56], [3.55, 3.47, 7.52], [5.82, 4.29, 7.02], [0.24, 8.74, 8.39], [2.61, 8.67, 7.76], [3.26, 0.12, 8.25], [5.59, 0.18, 8.26], [2.23, 4.9, 9.11], [6.56, 4.82, 9.05], [5.8, 6.9, 9.65], [3.29, 7.12, 9.61], [2.55, 0.92, 10.3], [0.01, 1.1, 10.41], [5.82, 3.46, 10.75], [3.28, 3.33, 10.83], [0.01, 7.91, 11.8], [2.54, 7.79, 11.94], [3.33, 10.18, 12.24], [5.87, 10.3, 12.35], [0.03, 4.17, 13.03], [2.57, 4.3, 13.13], [3.32, 6.41, 13.57], [5.59, 6.4, 13.58], [2.29, 0.42, 14.34], [0.01, 0.41, 14.35], [5.87, 2.52, 14.8], [3.33, 2.65, 14.9], [2.57, 7.19, 15.58], [0.03, 7.31, 15.69], [5.85, 9.69, 15.99], [3.31, 9.58, 16.13], [0.01, 3.45, 17.06], [2.54, 3.33, 17.2], [3.33, 5.71, 17.5], [5.87, 5.83, 17.61], [0.03, 10.38, 18.29], [2.57, 10.5, 18.39], [3.32, 1.94, 18.84], [5.59, 1.93, 18.85], [2.29, 6.62, 19.61], [0.01, 6.61, 19.62], [5.87, 8.72, 20.06], [3.33, 8.85, 20.16], [2.57, 2.73, 20.84], [0.03, 2.84, 20.95], [5.85, 5.23, 21.25], [3.31, 5.11, 21.39], [0.01, 9.65, 22.33], [2.54, 9.53, 22.47], [3.33, 1.25, 22.76], [5.87, 1.36, 22.87], [0.03, 5.91, 23.55], [2.57, 6.04, 23.65], [3.32, 8.15, 24.1], [5.59, 8.14, 24.11], [2.29, 2.16, 24.87], [0.01, 2.15, 24.88], [5.87, 4.26, 25.33], [3.33, 4.38, 25.43], [2.57, 8.93, 26.11], [0.03, 9.05, 26.22], [5.85, 0.76, 26.51], [3.31, 0.64, 26.65], [6.56, 5.2, 27.61], [2.51, 5.16, 27.65], [3.29, 7.49, 28.08], [5.83, 7.63, 28.16], [6.54, 1.49, 28.83], [2.46, 1.77, 28.76], [3.36, 3.83, 29.27], [5.62, 3.72, 29.48], [2.19, 8.38, 30.24], [6.47, 8.42, 30.22], [5.75, 10.55, 30.68], [3.41, 10.5, 29.88], [2.63, 4.47, 31.25], [0.21, 4.98, 31.36], [5.68, 7.12, 31.88], [3.04, 6.84, 32.13], [6.6, 1.45, 54.65], [3.21, 1.45, 54.88], [1.2, 9.45, 53.74], [3.05, 0.11, 52.96], [3.05, 8.12, 52.96], [4.84, 1.45, 52.14], [2.92, 9.45, 50.96], [6.31, 9.45, 50.86], [3.46, 1.45, 49.21], [0.22, 1.46, 49.14], [4.94, 9.44, 47.95], [0.15, 0.12, 47.19], [0.15, 8.12, 47.19], [1.97, 1.47, 46.42], [0.09, 9.45, 45.24], [3.46, 9.46, 45.16], [0.65, 1.45, 43.48], [4.02, 1.46, 43.4], [2.13, 9.44, 42.22], [3.95, 0.12, 41.45], [3.95, 8.12, 41.45], [5.77, 1.47, 40.68], [3.89, 9.45, 39.5], [0.65, 9.46, 39.43], [4.42, 1.43, 37.78], [1.21, 1.47, 37.77], [5.92, 9.44, 36.48], [1.17, 0.12, 35.77], [1.14, 8.13, 35.65], [2.92, 1.47, 35.0], [1.12, 9.54, 33.82], [4.45, 9.52, 33.78], [6.6, 6.78, 54.65], [3.21, 6.79, 54.88], [1.2, 4.12, 53.74], [3.05, 5.44, 52.96], [3.05, 2.78, 52.96], [4.84, 6.79, 52.14], [2.92, 4.12, 50.96], [6.31, 4.12, 50.86], [3.46, 6.78, 49.21], [0.22, 6.79, 49.14], [4.94, 4.1, 47.95], [0.15, 5.45, 47.19], [0.15, 2.78, 47.19], [1.97, 6.81, 46.42], [0.09, 4.12, 45.24], [3.46, 4.12, 45.16], [0.65, 6.78, 43.48], [4.02, 6.79, 43.4], [2.13, 4.1, 42.22], [3.95, 5.45, 41.45], [3.95, 2.78, 41.45], [5.77, 6.81, 40.68], [3.89, 4.12, 39.5], [0.65, 4.12, 39.43], [4.44, 6.81, 37.71], [1.25, 6.78, 37.65], [5.85, 4.14, 36.57], [0.99, 5.46, 35.66], [0.99, 2.76, 35.77], [2.84, 6.77, 34.75], [0.75, 4.04, 33.84], [4.06, 4.03, 33.97]], "relaxed_positions_A": [[0.32, 2.09, 7.13], [2.61, 1.43, 6.56], [3.55, 3.47, 7.52], [5.82, 4.29, 7.02], [0.24, 8.74, 8.39], [2.61, 8.67, 7.76], [3.26, 0.12, 8.25], [5.59, 0.18, 8.26], [2.23, 4.9, 9.11], [6.56, 4.82, 9.05], [5.8, 6.9, 9.65], [3.29, 7.12, 9.61], [2.55, 0.92, 10.3], [0.01, 1.1, 10.41], [5.82, 3.46, 10.75], [3.28, 3.33, 10.83], [0.01, 7.91, 11.8], [2.54, 7.79, 11.94], [3.33, 10.18, 12.24], [5.87, 10.3, 12.35], [0.03, 4.17, 13.03], [2.57, 4.3, 13.13], [3.32, 6.41, 13.57], [5.59, 6.4, 13.58], [2.29, 0.42, 14.34], [0.01, 0.41, 14.35], [5.87, 2.52, 14.8], [3.33, 2.65, 14.9], [2.57, 7.19, 15.58], [0.03, 7.31, 15.69], [5.85, 9.69, 15.99], [3.31, 9.58, 16.13], [0.01, 3.45, 17.06], [2.54, 3.33, 17.2], [3.33, 5.71, 17.5], [5.87, 5.83, 17.61], [0.03, 10.38, 18.29], [2.57, 10.5, 18.39], [3.32, 1.94, 18.84], [5.59, 1.93, 18.85], [2.29, 6.62, 19.61], [0.01, 6.61, 19.62], [5.87, 8.72, 20.06], [3.33, 8.85, 20.16], [2.57, 2.73, 20.84], [0.03, 2.84, 20.95], [5.85, 5.23, 21.25], [3.31, 5.11, 21.39], [0.01, 9.65, 22.33], [2.54, 9.53, 22.47], [3.33, 1.25, 22.76], [5.87, 1.36, 22.87], [0.03, 5.91, 23.55], [2.57, 6.04, 23.65], [3.32, 8.15, 24.1], [5.59, 8.14, 24.11], [2.29, 2.16, 24.87], [0.01, 2.15, 24.88], [5.87, 4.26, 25.33], [3.33, 4.38, 25.43], [2.57, 8.93, 26.11], [0.03, 9.05, 26.22], [5.85, 0.76, 26.51], [3.31, 0.64, 26.65], [6.56, 5.24, 27.61], [2.51, 5.15, 27.64], [3.28, 7.48, 28.1], [5.82, 7.65, 28.17], [6.55, 1.49, 28.85], [2.47, 1.74, 28.77], [3.37, 3.83, 29.27], [5.63, 3.73, 29.45], [2.18, 8.37, 30.25], [6.45, 8.41, 30.24], [5.75, 10.56, 30.7], [3.39, 10.51, 29.99], [2.64, 4.46, 31.24], [0.21, 4.94, 31.4], [5.65, 7.1, 31.87], [2.94, 6.85, 32.19], [6.58, 1.44, 54.66], [3.19, 1.45, 54.89], [1.18, 9.45, 53.74], [3.03, 0.1, 52.97], [3.03, 8.11, 52.96], [4.82, 1.44, 52.15], [2.9, 9.45, 50.97], [6.29, 9.44, 50.87], [3.44, 1.44, 49.22], [0.2, 1.45, 49.15], [4.92, 9.43, 47.96], [0.14, 0.11, 47.2], [0.14, 8.11, 47.2], [1.96, 1.47, 46.43], [0.07, 9.45, 45.25], [3.44, 9.45, 45.17], [0.63, 1.44, 43.48], [4.0, 1.45, 43.41], [2.12, 9.43, 42.22], [3.94, 0.11, 41.46], [3.94, 8.11, 41.46], [5.76, 1.47, 40.69], [3.88, 9.45, 39.51], [0.63, 9.45, 39.43], [4.41, 1.42, 37.78], [1.2, 1.48, 37.74], [5.94, 9.43, 36.51], [1.21, 0.1, 35.78], [1.15, 8.12, 35.65], [2.95, 1.44, 34.97], [1.16, 9.54, 33.84], [4.49, 9.5, 33.84], [6.58, 6.78, 54.66], [3.19, 6.78, 54.89], [1.18, 4.11, 53.74], [3.03, 5.44, 52.97], [3.03, 2.78, 52.96], [4.82, 6.78, 52.15], [2.9, 4.11, 50.97], [6.29, 4.11, 50.87], [3.44, 6.78, 49.22], [0.2, 6.78, 49.15], [4.92, 4.1, 47.96], [0.14, 5.45, 47.2], [0.14, 2.78, 47.2], [1.96, 6.8, 46.43], [0.07, 4.11, 45.25], [3.44, 4.12, 45.17], [0.63, 6.78, 43.48], [4.0, 6.78, 43.41], [2.12, 4.1, 42.22], [3.94, 5.45, 41.46], [3.94, 2.78, 41.46], [5.76, 6.8, 40.69], [3.88, 4.11, 39.51], [0.63, 4.12, 39.43], [4.42, 6.81, 37.72], [1.22, 6.75, 37.62], [5.85, 4.13, 36.57], [0.96, 5.45, 35.65], [0.98, 2.74, 35.76], [2.85, 6.77, 34.74], [0.74, 4.03, 33.84], [4.05, 4.03, 34.0]], "largest_force_eV_per_A": 0.02}, "run_times": ["structure search with the learned potential PET-MAD and D3 (144 atoms): 283 s on 16 vCPUs (AMD EPYC).", "r²SCAN+rVV10 potentials and edges of a bulk crystal in our DFT code, 2 runs (8 to 16 atoms): 9 to 10 s each on 16 vCPUs (AMD EPYC, Intel Xeon).", "HSE06 band edges of a bulk crystal in our DFT code, 2 runs (8 to 16 atoms): 12 to 14 s each on 16 vCPUs (AMD EPYC).", "r²SCAN+rVV10 relaxation of a slab in our DFT code, 3 runs (64 to 144 atoms): 118 to 846 s each on 16 vCPUs (Intel Xeon).", "r²SCAN+rVV10 single point of a slab in our DFT code, 3 runs (64 to 144 atoms): 30 to 148 s each on 16 vCPUs (AMD EPYC, Intel Xeon)."]}